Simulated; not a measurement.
{"formula": "PbB2S4", "space_group": "P2_1/c", "property": "orbital make-up of the electronic states", "method": {"name": "r²SCAN, with Löwdin's projections of the states", "program": "our DFT code", "known_error": "In our tests on 61 crystals, our DFT code and VASP agreed within 0.05 eV on a centre and 1 point on a share nine times in ten, but another choice of orbitals often changes a share by 10 to 60% of itself, and typically moves a centre by 0.1 eV, or by 0.3 for an early metal's d and 0.7 for a metal's p."}, "notes": ["Our DFT code projects the states on free atoms' orbitals, made orthogonal by Löwdin's method, and our own script averages over energy, so counts and shares are approximate.", "A shell's centre is the mean energy of the middle 80% of its filled states, over all its element's atoms, and its marks are the means around their 10% and 90% points. Its count includes its share of the bonds, so a formally empty shell has one too.", "Energies are from the valence-band top, and states are counted down to −17 eV. A shell may have gaps between its marks, so its centre is a mean and needn't be a level. Weight in a distant band can pull a mark far out, and the centre too.", "The shares of the highest filled and the lowest empty state are means over any states that are degenerate with them. Those within 0.3 eV can differ, since a flatter band nearby can outweigh that state.", "The rest of the states lies in shells that aren't named, such as most elements' outer s, or in no orbital, as between the atoms.", "These states are calculated without spin–orbit coupling, which would split Pb 6p.", "The remaining notes are on the crystal's structure and ground state.", "The gap in r²SCAN is typically 20 to 30% too narrow, by our tests.", "With spin–orbit coupling a gap in r²SCAN is usually too narrow, so it needn't be nearer the real one than the gap without."], "caution": "The crystal's structure or ground state is in some doubt; see the notes after the results.", "structure": {"cell": {"a": 6.543, "b": 14.305, "c": 6.1, "beta": 110.53}, "sites": [["Pb", "4e", 0.2063, 0.1073, 0.2733], ["B", "4e", 0.2751, 0.7284, 0.8229], ["B", "4e", 0.469, 0.5817, 0.5761], ["S", "4e", 0.0919, 0.7385, 0.009], ["S", "4e", 0.2696, 0.0057, 0.8587], ["S", "4e", 0.379, 0.6008, 0.8398], ["S", "4e", 0.4674, 0.1954, 0.0476]], "relaxed_in": "r²SCAN", "starting_structure": "a guess, made by putting other elements into another crystal's structure, and relaxing or resizing it with learned potentials"}, "values": {"filled_shells": {"Pb 6s": {"electrons_per_atom": 2.0, "centre_eV": -7.1, "lower_mark_eV": -8.5, "upper_mark_eV": -2.1}, "Pb 6p": {"electrons_per_atom": 1.4, "centre_eV": null, "lower_mark_eV": null, "upper_mark_eV": -1.0}, "B 2p": {"electrons_per_atom": 2.3, "centre_eV": null, "lower_mark_eV": null, "upper_mark_eV": -2.3}, "S 3p": {"electrons_per_atom": 4.4, "centre_eV": -2.95, "lower_mark_eV": -6.9, "upper_mark_eV": -0.6}}, "shares_within_0.3_eV_of_the_valence_band_top_percent": {"S 3p": 89, "Pb 6s": 5, "Pb 6p": 3, "B 2p": 1, "the rest": 2}, "shares_within_0.3_eV_of_the_conduction_band_bottom_percent": {"Pb 6p": 47, "S 3p": 16, "B 2p": 14, "the rest": 22}, "shares_of_the_highest_filled_state_percent": {"S 3p": 86, "Pb 6s": 6, "Pb 6p": 4, "B 2p": 1, "the rest": 2}, "shares_of_the_lowest_empty_state_percent": {"Pb 6p": 43, "B 2p": 20, "S 3p": 12, "the rest": 24}}, "ground_state": {"method": "r²SCAN", "program": "our DFT code", "energy_above_hull_meV_per_atom": 0, "magnetic_order": "none"}, "notes_on_the_results": {"notes": ["Part of Pb 6p lies far down, among the s bands, which pull its lower mark down to −11.1 eV, and can pull its centre too, which comes out at −3.35 eV, so neither is given as a value.", "Part of B 2p lies far down, among the s bands, which pull its lower mark down to −13.4 eV, and can pull its centre too, which comes out at −6.69 eV, so neither is given as a value.", "The remaining notes are on the crystal's structure and ground state.", "Learned potentials relaxed some other structures of this formula and put them higher, and DFT didn't calculate them, so one may still be lower."]}, "run_times": {"this_property": ["Our DFT code, r²SCAN single point with density of states (28 atoms, 60 k-points, 360-point k-mesh for the density of states): 95 s on 16 vCPUs (Intel Xeon)."]}}